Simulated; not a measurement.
{"material": "amorphous Si₆₉Sr₃₁ oxynitride with 31% N", "family": "silicate, aluminate and oxynitride glasses", "design": {"Al": 0, "Mg": 0, "Sr": 31, "La": 0, "Y": 0, "Sc": 0, "Ta": 0, "Ti": 0, "nitrogen": 31}, "nominal_atomic_percent": {"Si": 28.01, "Sr": 12.59, "O": 40.99, "N": 18.41}, "method": "One small cell of this glass, which a learned potential quenched from the melt. r²SCAN in the DFT code relaxed the atoms without spin, in a cell whose volume the potential had set, and HSE06 was run on the result. A gap lies between a cell's highest filled and lowest empty levels at Γ, so tail and defect states count. The formation energy is from the elements' crystals and O₂ and N₂ molecules, with no correction. The quench is many orders of magnitude faster than any real melt's, and the glass has no hydrogen or pores, so a deposited film may be denser or lighter. This composition may crystallise, unmix or lose nitrogen when it is really melted.", "check_against_measurements": "None of these values has been checked against measurements.", "atoms_in_the_cell": {"N": 14, "O": 33, "Si": 22, "Sr": 10}, "shows_crystalline_order": false, "formation_energy_ev_per_atom": -2.448, "r2scan_gap_ev": 3.048, "hse06_gap_ev": 3.925, "relaxation": {"converged": true, "steps": 7, "energy_change_ev": -0.128, "largest_force_left_ev_per_angstrom": 0.044}, "structure_from_the_learned_potential": {"cubic_cell_side_angstrom": 10.388, "positions_angstrom": {"N": [[4.371, 3.198, 9.028], [6.267, 1.034, 3.4], [4.517, 7.718, 6.55], [3.411, 2.208, 6.657], [3.457, 1.335, 3.663], [8.083, 7.584, 5.676], [4.076, 2.881, 1.387], [8.727, 2.161, 3.204], [1.546, 2.551, 2.546], [4.497, 9.092, 3.861], [2.501, 9.768, 6.0], [7.11, 7.745, 2.913], [3.866, 5.397, 0.199], [10.137, 6.233, 10.238]], "O": [[9.887, 7.657, 2.257], [4.249, 4.948, 6.394], [5.663, 9.241, 1.269], [1.944, 7.253, 1.374], [8.532, 2.22, 7.477], [1.28, 1.078, 7.878], [8.483, 10.022, 2.176], [9.899, 3.133, 0.818], [7.326, 5.811, 10.329], [3.751, 7.959, 9.976], [8.383, 10.227, 4.689], [10.131, 9.33, 6.285], [4.47, 7.094, 2.138], [5.876, 6.158, 4.635], [0.679, 5.126, 2.167], [1.834, 3.667, 0.042], [8.984, 5.112, 6.822], [8.315, 7.262, 8.376], [1.723, 4.474, 7.043], [4.993, 0.118, 5.759], [7.262, 0.708, 9.384], [6.507, 5.87, 7.111], [1.404, 8.044, 7.833], [7.654, 9.971, 7.128], [1.309, 7.574, 5.085], [2.537, 3.853, 4.704], [8.215, 8.198, 0.33], [7.272, 3.141, 0.938], [8.243, 5.381, 3.967], [2.672, 0.353, 1.227], [6.082, 1.947, 7.335], [1.208, 1.664, 5.233], [4.368, 0.413, 8.685]], "Si": [[3.515, 6.903, 0.784], [2.16, 2.369, 4.113], [4.899, 0.449, 4.12], [0.959, 3.66, 1.437], [4.131, 9.091, 5.664], [5.446, 8.376, 2.583], [3.012, 3.846, 6.304], [7.905, 0.662, 3.367], [0.413, 6.564, 1.31], [5.212, 6.272, 6.133], [7.452, 1.079, 7.85], [8.093, 6.433, 6.996], [2.103, 1.029, 6.51], [4.506, 1.872, 7.992], [8.597, 2.803, 1.729], [3.026, 1.73, 1.987], [8.395, 8.417, 1.933], [8.58, 6.752, 9.947], [8.562, 9.262, 5.95], [1.218, 8.595, 6.348], [3.581, 3.752, 0.024], [7.423, 6.733, 4.272]], "Sr": [[0.315, 5.458, 4.878], [5.726, 1.146, 0.732], [6.045, 8.787, 9.161], [1.915, 9.17, 3.19], [7.693, 3.232, 5.328], [2.272, 9.806, 9.405], [0.158, 3.225, 8.429], [2.832, 6.297, 8.299], [6.757, 4.002, 8.902], [5.853, 4.979, 1.892]]}}, "structure_relaxed_by_dft": {"cubic_cell_side_angstrom": 10.388, "positions_angstrom": {"N": [[4.396, 3.227, 9.014], [6.287, 1.055, 3.43], [4.538, 7.699, 6.534], [3.416, 2.199, 6.662], [3.468, 1.324, 3.662], [8.073, 7.565, 5.674], [4.092, 2.852, 1.361], [8.779, 2.121, 3.246], [1.571, 2.569, 2.554], [4.492, 9.108, 3.854], [2.508, 9.757, 6.004], [7.084, 7.746, 2.907], [3.774, 5.386, 0.238], [10.088, 6.236, 10.246]], "O": [[9.848, 7.668, 2.255], [4.257, 4.942, 6.359], [5.654, 9.263, 1.274], [1.902, 7.319, 1.345], [8.56, 2.221, 7.416], [1.28, 1.067, 7.876], [8.443, 10.034, 2.145], [9.872, 3.2, 0.885], [7.278, 5.798, 10.316], [3.744, 7.949, 9.967], [8.403, 10.158, 4.658], [10.127, 9.309, 6.321], [4.452, 7.103, 2.116], [5.892, 6.126, 4.604], [0.723, 5.163, 2.157], [1.821, 3.592, 0.044], [9.009, 5.111, 6.808], [8.292, 7.239, 8.369], [1.752, 4.471, 7.051], [5.006, 0.1, 5.758], [7.299, 0.796, 9.368], [6.522, 5.803, 7.083], [1.431, 8.03, 7.832], [7.648, 9.982, 7.115], [1.301, 7.577, 5.085], [2.565, 3.858, 4.703], [8.169, 8.197, 0.323], [7.275, 3.149, 1.023], [8.27, 5.389, 3.952], [2.653, 0.347, 1.256], [6.102, 1.973, 7.331], [1.226, 1.672, 5.246], [4.373, 0.432, 8.695]], "Si": [[3.474, 6.913, 0.781], [2.185, 2.37, 4.123], [4.916, 0.454, 4.131], [0.969, 3.681, 1.45], [4.134, 9.08, 5.66], [5.416, 8.384, 2.569], [3.029, 3.836, 6.302], [7.909, 0.641, 3.383], [0.389, 6.594, 1.3], [5.231, 6.25, 6.108], [7.475, 1.093, 7.822], [8.093, 6.417, 6.993], [2.114, 1.016, 6.516], [4.524, 1.882, 7.99], [8.599, 2.805, 1.789], [3.037, 1.724, 1.986], [8.36, 8.424, 1.916], [8.532, 6.748, 9.954], [8.562, 9.243, 5.962], [1.218, 8.581, 6.358], [3.57, 3.734, 0.013], [7.433, 6.733, 4.249]], "Sr": [[0.34, 5.462, 4.897], [5.772, 1.153, 0.75], [5.994, 8.831, 9.162], [1.896, 9.245, 3.202], [7.668, 3.264, 5.33], [2.235, 9.81, 9.433], [0.19, 3.205, 8.412], [2.878, 6.299, 8.274], [6.809, 3.931, 8.935], [5.793, 4.986, 1.884]]}}, "run_times": ["a learned potential's quench at 7 K/ps in LAMMPS, 4 melts to a run, 4 runs (401 to 402 atoms): 2,771 to 4,075 s each on 4 vCPUs (AMD EPYC).", "a learned potential's quench of 6 small cells in LAMMPS (79 atoms): 258 s on 4 vCPUs (AMD EPYC).", "r²SCAN relaxation, 6 runs (76 to 84 atoms): 38 to 165 s each on 16 vCPUs (Intel Xeon).", "r²SCAN single point, 6 runs (76 to 84 atoms): 8 to 18 s each on 16 vCPUs (Intel Xeon).", "HSE06 single point, 6 runs (76 to 84 atoms): 19 to 53 s each on 16 vCPUs (Intel Xeon)."]}